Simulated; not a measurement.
{"formula": "KLiWO4", "space_group": "Cc", "property": "band gap", "method": {"name": "HSE06, without phonons or spin–orbit coupling, but for the values that name the coupling", "program": "dft"}, "notes": ["The change that spin–orbit coupling makes to the gap is from HSE06 made self-consistent with it.", "Coordinates of k are in the reciprocal axes of the conventional cell."], "structure": {"cell": {"a": 9.42, "b": 5.54, "c": 9.825, "beta": 111.56}, "sites": [["K", "4a", 0, 0.2134, 0], ["Li", "4a", 0.1208, 0.2376, 0.3706], ["W", "4a", 0.2457, 0.2484, 0.7471], ["O", "4a", 0.1009, 0.0685, 0.7726], ["O", "4a", 0.208, 0.4413, 0.267], ["O", "4a", 0.2486, 0.1946, 0.5697], ["O", "4a", 0.4272, 0.1735, 0.8804]], "relaxed_in": "r²SCAN", "starting_structure": "a guess, made by putting other elements into another crystal's structure, and relaxing or resizing it with learned potentials"}, "values": {"band_gap_eV": 6.66, "gap_type": "indirect", "valence_top_at": "zone-boundary point k = (1, 0, 0)", "conduction_bottom_at": "Γ", "least_direct_gap_eV": 6.76, "least_direct_gap_at": "Γ", "band_gap_with_spin_orbit_eV": 6.66, "least_direct_gap_with_spin_orbit_eV": 6.75}, "ground_state": {"method": "r²SCAN", "program": "dft", "energy_above_hull_meV_per_atom": 0, "band_gap_eV": 5.68, "band_gap_with_spin_orbit_eV": 5.68, "magnetic_order": "none"}, "notes_on_the_results": {"on_the_method": {"known_error": "In our tests on 35 oxides of early transition metals to which it gave over 4 eV, HSE06's gap was always wider than the measured one, mostly an edge of absorption, by 1.0 eV on average."}}, "run_times": {"this_property": ["HSE06 single point with band energies, 2 runs (14 atoms): 12 s (18 k-points, bands at 1 k-point) and 17 s (24 k-points, bands at 3 k-points) on 16 vCPUs (Intel Xeon).", "HSE06+SOC single point with band energies (14 atoms, 18 k-points, bands at 1 k-point): 38 s on 16 vCPUs (AMD EPYC).", "Together these used 18 vCPU-minutes."]}}